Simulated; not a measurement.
{"property": "how strain changes a point defect's energies", "host": "β-Ga2O3", "formula": "Ga2O3", "defect": "Sc on a site of Ga", "symbol": "Sc_Ga", "method": "Plane-wave PAW DFT, in a supercell of 170 sites with one k-point away from Γ, Gaussian smearing of 0.01 eV and no symmetry, at 0 K and without vibrations, dispersion or spin–orbit coupling. Each charge starts from its own lowest site, structure and spin, which a search of many sites, rebonded shapes and random moves had found in r²SCAN and HSE06, without strain. HSE06 relaxed the atoms to 0.005 eV/Å without strain, and to 0.01 at each strain of the series. DD-r²SCAN and r²SCAN each moved the atoms again, without strain. Each method has its own lattice and elastic constants, and its cutoff's middle is 510 eV in HSE06, 570 eV in DD-r²SCAN and 570 eV in r²SCAN. DD-r²SCAN is a dielectric-dependent global hybrid on r²SCAN, whose 26.5% of exact exchange is the inverse of r²SCAN's optical permittivity. G₀W₀ gives only the slope of the host's gap, on r²SCAN's orbitals and lattice and among 4×2×2 k-points, and warned that its gap or screening isn't converged. Each relaxed cell was searched for lower electronic states. A strained one starts from the unstrained structure and magnetic order, so another form may come lower under strain. Dipoles come from the stress less the perfect supercell's, averaged over the defect's own symmetry.", "known_error": "Against measurements, and as a share of their mean size, HSE06 missed the volumes of 12 dopants in Si, Ge, GaAs and diamond by 20% on average, the pressure shifts of 16 levels in Si, Ge, GaAs and InP by 19%, and the traceless dipoles of 6 defects in Si and diamond by 26%, with every clear sign right. Most of those levels' shifts are largely the band's own. No other host was checked, and so no oxide or nitride.", "definitions": "Strain and stress are positive in tension. The conventional cell's a lies along x and its b in the plane of x and y, and tensors are listed as xx, yy, zz, yz, xz and xy. The elastic dipole is minus the formation energy's slope in the strain, with the atoms' chemical potentials fixed. The relaxation volume is that energy's slope in the pressure, where 1 Å³ is 6.24 meV/GPa. It's the crystal's change of volume at a fixed number of sites. An atom's listed neighbours are only its nearest, and may leave out bonds that are over about a tenth longer. Under biaxial strain the crystal is a film on the named plane with a free face, and under uniaxial stress a bar along the named direction with free sides, both by linear elasticity. The values hold only for the printed form and its copies under the host's symmetry. Any form on an unlike site or along an unlike bond wasn't strained, though it can lie close in energy and have slopes of the other sign.", "notes": [], "host_crystal": {"space_group": "C2/m", "a_b_c_Å": {"HSE06": [12.279, 3.042, 5.808], "DD-r²SCAN": [12.163, 3.017, 5.77], "r²SCAN": [12.256, 3.04, 5.809]}, "β_in_HSE06_degrees": 103.8, "volume_per_atom_Å3": {"HSE06": 10.53, "DD-r²SCAN": 10.28, "r²SCAN": 10.51}, "bulk_modulus_GPa": {"HSE06": 181, "DD-r²SCAN": 197, "r²SCAN": 181}, "elastic_constants_in_HSE06_GPa": {"C11": 246, "C12": 127, "C13": 135, "C15": -19, "C22": 357, "C23": 81, "C25": 14, "C33": 358, "C35": 8, "C44": 52, "C46": 18, "C55": 76, "C66": 99}, "band_gap_eV": {"HSE06": 4.19, "DD-r²SCAN": 5.74, "r²SCAN": 3.02}, "gap_under_pressure_meV_per_GPa": {"HSE06": 46.3, "DD-r²SCAN": 44.7, "r²SCAN": 45.0, "G₀W₀": 53.8}}, "states": [{"charge": 0, "net_spin_μB": 0, "structure_in_HSE06": {"point_group_within_0.1_Å": "m", "in_words": "One Sc has 6 O at 2.03 to 2.17 Å, and lies on a site of Ga, which in the perfect crystal has 6 neighbours at a mean 2.00 Å.", "nearest_atoms_Å": ["Sc 0.00 0.00 0.00", "O -2.00 0.00 -0.33", "O 0.37 1.61 -1.18", "O 0.37 -1.61 -1.18", "O 1.98 0.00 0.75", "O -0.14 -1.58 1.48", "O -0.14 1.58 1.48"]}, "Bader_charges_and_volumes_in_HSE06": "Sc +2.17 e and 8.0 Å³; the perfect host's Ga +2.01 e and 7.7 Å³; the perfect host's O -1.34 e and 12.4 Å³", "elastic_dipole_eV": {"HSE06": [6.6, 7.6, 6.6, 0.0, 0.5, 0.0], "DD-r²SCAN": [7.4, 8.6, 7.4, 0.0, 0.5, 0.0], "r²SCAN": [6.6, 7.7, 6.5, 0.0, 0.4, 0.0]}, "relaxation_volume_Å3": {"HSE06": 6.1, "DD-r²SCAN": 6.3, "r²SCAN": 6.1}, "slopes_of_the_formation_energy": {"meV_per_%_of_biaxial_strain": {"(0 0 1)": {"HSE06": -104, "DD-r²SCAN": -115, "r²SCAN": -103}}, "meV_per_%_of_strain_under_uniaxial_stress": {"[1 0 0]": {"HSE06": -25, "DD-r²SCAN": -27, "r²SCAN": -24}}}}], "agreement_of_the_methods": "Each of the defect's volumes and slopes has 3 methods. Of the 3 that aren't close to zero, they agree on every sign, and their range is a median 10% of the largest size.", "series_in_HSE06": {"hydrostatic_pressure": {"volume_change_%": [-1.5, 0.0, 1.5], "pressure_GPa": [2.8, 0.0, -2.63], "band_gap_eV": [4.316, 4.19, 4.065], "charge_0": {"change_in_formation_energy_meV": [105, 0, -102], "mean_distance_from_Sc_to_its_6_nearest_O_Å": [2.082, 2.091, 2.1]}}, "biaxial_strain_on_(0 0 1)": {"strain_%": [-2.0, -1.0, 0.0, 1.0, 2.0], "stress_GPa": [-7.17, -3.62, 0.0, 3.62, 7.17], "volume_change_per_unit_strain": 1.39, "band_gap_eV": [4.386, 4.293, 4.19, 4.038, 3.861], "charge_0": {"change_in_formation_energy_meV": [203, 103, 0, -104, -207], "mean_distance_from_Sc_to_its_6_nearest_O_Å": [2.073, 2.082, 2.091, 2.101, 2.11]}}, "uniaxial_stress_along_[1 0 0]": {"strain_%": [-1.0, 0.0, 1.0], "stress_GPa": [-1.6, 0.0, 1.59], "volume_change_per_unit_strain": 0.39, "band_gap_eV": [4.221, 4.19, 4.157], "charge_0": {"change_in_formation_energy_meV": [25, 0, -24], "mean_distance_from_Sc_to_its_6_nearest_O_Å": [2.089, 2.091, 2.093]}}}, "run_times": ["HSE06 relaxation and search for lower states of the perfect supercell, in the DFT code (170 atoms): 29 s on one H200.", "HSE06 relaxation and search for lower states, in the DFT code (170 atoms): 35 s on one H100.", "HSE06 relaxations and searches for lower states under strain of the perfect supercell, in the DFT code, 2 runs (170 atoms): 53 to 57 s each on one H200.", "HSE06 relaxations and searches for lower states under strain of the perfect supercell, in the DFT code (170 atoms): 91 s on one H100.", "HSE06 relaxations and searches for lower states under strain, in the DFT code (170 atoms): 215 s on one H100.", "DD-r²SCAN relaxation and search for lower states of the perfect supercell, in the DFT code (170 atoms): 42 s on one H200.", "DD-r²SCAN relaxation and search for lower states, in the DFT code (170 atoms): 45 s on one H100.", "r²SCAN relaxation and search for lower states of the perfect supercell, in the DFT code (170 atoms): 139 s on 8 vCPUs (AMD EPYC).", "r²SCAN relaxation and search for lower states, in the DFT code (170 atoms): 541 s on 8 vCPUs (Intel Xeon)."]}